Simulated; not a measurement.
{"series": "Covers on the 1.13 nm (110) film of MoSi2 (C11b)", "what_changes": "the element on its upper face, at 5.6 atoms per nm²", "about": "These values are gathered from the members' own records, and the series may have further members that aren't given here. A pair of members is compared in the methods that have both. The methods disagree on it if two put it in opposite orders, each by more than any stated margin, and it's otherwise too close to tell if one is within that margin. Signs are counted likewise. A percentage is null where the mean size is within the margin. Agreement between methods doesn't show that they're right.", "quantities": [{"quantity": "the change in the ballistic conductance along [1-1-1], in % of the bare film's", "methods_and_checks": [{"for": ["Cl", "H", "N", "O"], "about": "Plane-wave DFT in VASP, for perfect, free-standing cuts through the crystal, relaxed in r²SCAN, and scaled to each other method's lattice. The cover has one atom in each repeat of the bare film, or 5.6 per nm². It's perfectly ordered, so it changes the bands but scatters nothing. Its atoms lie 4.5 Å apart, in rows that are 3.9 Å apart and run at 60° to [1-1-1] and 60° to [1-10]. Sizes are nominal. The ballistic conductance counts the open channels at 300 K, and isn't a resistivity. It hasn't been checked against measurements."}, {"for": ["F"], "about": "Plane-wave DFT in VASP, for perfect, free-standing cuts through the crystal, relaxed in r²SCAN, and scaled to each other method's lattice. The cover has one atom in each repeat of the bare film, or 5.6 per nm². It's perfectly ordered, so it changes the bands but scatters nothing. Its atoms lie 4.5 Å apart, in rows that are 3.9 Å apart and run at 0° to [1-1-1] and 60° to [1-10]. Sizes are nominal. The ballistic conductance counts the open channels at 300 K, and isn't a resistivity. It hasn't been checked against measurements."}], "members": [{"member": "Cl", "r²SCAN": 20.0, "PBEsol": 18.0, "RPBE": 18.0}, {"member": "F", "r²SCAN": -16.0, "PBEsol": -13.0, "RPBE": -14.0}, {"member": "H", "r²SCAN": -9.0, "PBEsol": -5.0, "RPBE": -5.0}, {"member": "N", "r²SCAN": -14.0, "PBEsol": -15.0, "RPBE": -14.0}, {"member": "O", "r²SCAN": -21.0, "PBEsol": -15.0, "RPBE": -19.0}], "agreement": {"margin": 3.0, "all methods": {"on_each_member's_sign": {"agree": 5, "disagree": 0}, "on_each_pair's_order": {"agree": 7, "disagree": 0, "too_close_to_tell": 3}}, "PBEsol against r²SCAN": {"on_each_member's_sign": {"agree": 5, "disagree": 0}, "on_each_pair's_order": {"agree": 7, "disagree": 0, "too_close_to_tell": 3}, "mean_difference": 2.0, "mean_absolute_difference_as_percent_of_the_mean_size": 20.0, "mean_absolute_difference_in_changes_between_members_as_percent_of_their_mean_size": 23.6}, "RPBE against r²SCAN": {"on_each_member's_sign": {"agree": 5, "disagree": 0}, "on_each_pair's_order": {"agree": 9, "disagree": 0, "too_close_to_tell": 1}, "mean_difference": 1.2, "mean_absolute_difference_as_percent_of_the_mean_size": 12.5, "mean_absolute_difference_in_changes_between_members_as_percent_of_their_mean_size": 15.7}}}, {"quantity": "the change in the ballistic conductance along [1-10], in % of the bare film's", "methods_and_checks": [{"for": ["Cl", "H", "N", "O"], "about": "Plane-wave DFT in VASP, for perfect, free-standing cuts through the crystal, relaxed in r²SCAN, and scaled to each other method's lattice. The cover has one atom in each repeat of the bare film, or 5.6 per nm². It's perfectly ordered, so it changes the bands but scatters nothing. Its atoms lie 4.5 Å apart, in rows that are 3.9 Å apart and run at 60° to [1-1-1] and 60° to [1-10]. Sizes are nominal. The ballistic conductance counts the open channels at 300 K, and isn't a resistivity. It hasn't been checked against measurements."}, {"for": ["F"], "about": "Plane-wave DFT in VASP, for perfect, free-standing cuts through the crystal, relaxed in r²SCAN, and scaled to each other method's lattice. The cover has one atom in each repeat of the bare film, or 5.6 per nm². It's perfectly ordered, so it changes the bands but scatters nothing. Its atoms lie 4.5 Å apart, in rows that are 3.9 Å apart and run at 0° to [1-1-1] and 60° to [1-10]. Sizes are nominal. The ballistic conductance counts the open channels at 300 K, and isn't a resistivity. It hasn't been checked against measurements."}], "members": [{"member": "Cl", "r²SCAN": -7.0, "PBEsol": -3.0, "RPBE": -4.0}, {"member": "F", "r²SCAN": -37.0, "PBEsol": -33.0, "RPBE": -34.0}, {"member": "H", "r²SCAN": -26.0, "PBEsol": -20.0, "RPBE": -22.0}, {"member": "N", "r²SCAN": -39.0, "PBEsol": -33.0, "RPBE": -35.0}, {"member": "O", "r²SCAN": -31.0, "PBEsol": -24.0, "RPBE": -28.0}], "agreement": {"margin": 3.0, "all methods": {"on_each_member's_sign": {"agree": 4, "disagree": 0, "too_close_to_tell": 1}, "on_each_pair's_order": {"agree": 9, "disagree": 0, "too_close_to_tell": 1}}, "PBEsol against r²SCAN": {"on_each_member's_sign": {"agree": 4, "disagree": 0, "too_close_to_tell": 1}, "on_each_pair's_order": {"agree": 9, "disagree": 0, "too_close_to_tell": 1}, "mean_difference": 5.4, "mean_absolute_difference_as_percent_of_the_mean_size": 19.3, "mean_absolute_difference_in_changes_between_members_as_percent_of_their_mean_size": 10.7}, "RPBE against r²SCAN": {"on_each_member's_sign": {"agree": 5, "disagree": 0}, "on_each_pair's_order": {"agree": 9, "disagree": 0, "too_close_to_tell": 1}, "mean_difference": 3.4, "mean_absolute_difference_as_percent_of_the_mean_size": 12.1, "mean_absolute_difference_in_changes_between_members_as_percent_of_their_mean_size": 4.0}}}]}